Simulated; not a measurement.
{"series": "Selective deposition: Hf(NMe₂)₄ [tetrakis(dimethylamido)hafnium] on a layer of each inhibitor on amorphous SiO₂ with 4.1 OH per nm²", "what_changes": "the inhibitor", "about": "These values are gathered from the members' own records, and the series may have further members that aren't given here. A pair of members is compared in the methods that have both. The methods disagree on it if two put it in opposite orders, each by more than any stated margin, and it's otherwise too close to tell if one is within that margin. Signs are counted likewise. A percentage is null where the mean size is within the margin. Agreement between methods doesn't show that they're right.", "quantities": [{"quantity": "the whole precursor's adsorption energy on the full layer, in eV", "methods_and_checks": ["Plane-wave PAW DFT on slabs in the DFT code. Learned potentials proposed the structures, r²SCAN+rVV10 converged them, and any other method is a single point on those. Energies have no zero-point terms. Each member has the fastest of its searched reactions, by transition-state theory at 250 °C and 10 Pa, so the sort can change along the series. A product can fall back until its by-product leaves, or until a further step uses it up, which is assumed to take a second. An H atom that splits off an arriving molecule on a metal is assumed not to return. The layer is one packing in a small periodic cell, on an ideal slab, and a missing molecule repeats in every cell. A real layer has a range of gaps, and boundaries and dirt, and can spread aside to make room. A co-reactant can also change it, as by hydrolysing a silane's remaining ligands. So these numbers don't say whether a real film grows. No barrier in a layer has been checked against a measurement. Forty cases on layers were searched again, from another seed and with twice the effort. In r²SCAN+rVV10, 76 bound states moved by 0.06 eV on average (5% of the binding), and three were lower by 0.2 to 0.9 eV. 126 reactions' tops moved by 0.15 eV (13% of their mean distance from the gas's level): 12 were lower by 0.2 to 1.3 eV, and 14 higher by 0.2 to 1.0. So the fastest rate at 250 °C moved over a hundredfold on 17 of 75 faces. Both searches share their potentials and their rules for sites, and can miss the same path. These are calculated steps on ideal slabs, and no forecast of whether or where a film grows, even where the methods agree. A rule that we built on such steps called 22 of 50 published cases of selective deposition rightly (44%), where always saying “no selectivity” gets 25."], "members": [{"member": "APTES [(3-aminopropyl)triethoxysilane]", "r²SCAN+rVV10": -0.75, "rev-vdW-DF2": -0.6, "HSE06-D3(BJ)": -0.72, "ωB97M-V": -0.86}, {"member": "AcOH [acetic acid]", "r²SCAN+rVV10": -1.08, "rev-vdW-DF2": -0.83, "optB88-vdW": -1.27, "ωB97M-V": -1.18}, {"member": "BuPO₃H₂ [butylphosphonic acid]", "r²SCAN+rVV10": -0.79, "rev-vdW-DF2": -0.71, "optB88-vdW": -1.11, "HSE06-D3(BJ)": -0.83, "ωB97M-V": -0.9}, {"member": "HCOOH [formic acid]", "r²SCAN+rVV10": -0.92, "rev-vdW-DF2": -0.67, "optB88-vdW": -1.07, "HSE06-D3(BJ)": -0.82, "ωB97M-V": -1.0}, {"member": "Hthd [2,2,6,6-tetramethyl-3,5-heptanedione (enol)]", "r²SCAN+rVV10": -0.9, "rev-vdW-DF2": -0.77, "optB88-vdW": -1.16, "HSE06-D3(BJ)": -0.9, "ωB97M-V": -1.02}, {"member": "IMe [1,3-dimethylimidazol-2-ylidene]", "r²SCAN+rVV10": -1.41, "rev-vdW-DF2": -1.14, "optB88-vdW": -1.47, "HSE06-D3(BJ)": -1.32, "ωB97M-V": -1.47}, {"member": "IiPr [1,3-diisopropylimidazol-2-ylidene]", "r²SCAN+rVV10": -1.51, "rev-vdW-DF2": -1.23, "optB88-vdW": -1.61, "HSE06-D3(BJ)": -1.4, "ωB97M-V": -1.55}, {"member": "MeSO₃H [methanesulfonic acid]", "r²SCAN+rVV10": -0.9, "rev-vdW-DF2": -0.73, "optB88-vdW": -1.09, "HSE06-D3(BJ)": -0.88, "ωB97M-V": -1.0}, {"member": "OctPO₃H₂ [octylphosphonic acid]", "r²SCAN+rVV10": -0.8, "rev-vdW-DF2": -0.67, "optB88-vdW": -1.1, "HSE06-D3(BJ)": -0.73, "ωB97M-V": -0.96}, {"member": "Si(nBu)(OH)₃ [butyltrihydroxysilane]", "r²SCAN+rVV10": -1.4, "rev-vdW-DF2": -1.2, "optB88-vdW": -1.65, "HSE06-D3(BJ)": -1.29, "ωB97M-V": -1.58}, {"member": "SiMe(NMe₂)₃ [tris(dimethylamino)(methyl)silane]", "r²SCAN+rVV10": -0.95, "rev-vdW-DF2": -0.82, "optB88-vdW": -1.23, "HSE06-D3(BJ)": -0.99, "ωB97M-V": -1.05}, {"member": "SiMe₂(NMe₂)₂ [bis(dimethylamino)dimethylsilane]", "r²SCAN+rVV10": -0.72, "rev-vdW-DF2": -0.63, "optB88-vdW": -0.99, "HSE06-D3(BJ)": -0.76, "ωB97M-V": -0.85}, {"member": "SiMe₂(nOct)(NMe₂) [(dimethylamino)dimethyl(octyl)silane]", "r²SCAN+rVV10": -1.02, "rev-vdW-DF2": -0.88, "optB88-vdW": -1.32, "HSE06-D3(BJ)": -1.0, "ωB97M-V": -1.16}, {"member": "SiMe₂Cl₂ [dichlorodimethylsilane]", "r²SCAN+rVV10": -0.67, "rev-vdW-DF2": -0.61, "optB88-vdW": -0.93, "HSE06-D3(BJ)": -0.75, "ωB97M-V": -0.76}, {"member": "SiPh(OMe)₃ [trimethoxy(phenyl)silane]", "r²SCAN+rVV10": -0.87, "rev-vdW-DF2": -0.78, "optB88-vdW": -1.14, "HSE06-D3(BJ)": -0.9, "ωB97M-V": -0.94}, {"member": "nPrCOOH [butanoic acid]", "r²SCAN+rVV10": -0.84, "rev-vdW-DF2": -0.75, "optB88-vdW": -1.18, "HSE06-D3(BJ)": -0.84}, {"member": "tBuCOOH [pivalic acid]", "r²SCAN+rVV10": -0.73, "rev-vdW-DF2": -0.71, "optB88-vdW": -1.14, "HSE06-D3(BJ)": -0.76, "ωB97M-V": -0.84}, {"member": "triazole [1,2,4-triazole]", "r²SCAN+rVV10": -1.06, "rev-vdW-DF2": -0.87, "optB88-vdW": -1.27, "HSE06-D3(BJ)": -0.98, "ωB97M-V": -1.19}]}, {"quantity": "the energy of the fastest reaction's top on the full layer, from the reactants, in eV", "methods_and_checks": ["Plane-wave PAW DFT on slabs in the DFT code. Learned potentials proposed the structures, r²SCAN+rVV10 converged them, and any other method is a single point on those. Energies have no zero-point terms. Each member has the fastest of its searched reactions, by transition-state theory at 250 °C and 10 Pa, so the sort can change along the series. A product can fall back until its by-product leaves, or until a further step uses it up, which is assumed to take a second. An H atom that splits off an arriving molecule on a metal is assumed not to return. The layer is one packing in a small periodic cell, on an ideal slab, and a missing molecule repeats in every cell. A real layer has a range of gaps, and boundaries and dirt, and can spread aside to make room. A co-reactant can also change it, as by hydrolysing a silane's remaining ligands. So these numbers don't say whether a real film grows. No barrier in a layer has been checked against a measurement. Forty cases on layers were searched again, from another seed and with twice the effort. In r²SCAN+rVV10, 76 bound states moved by 0.06 eV on average (5% of the binding), and three were lower by 0.2 to 0.9 eV. 126 reactions' tops moved by 0.15 eV (13% of their mean distance from the gas's level): 12 were lower by 0.2 to 1.3 eV, and 14 higher by 0.2 to 1.0. So the fastest rate at 250 °C moved over a hundredfold on 17 of 75 faces. Both searches share their potentials and their rules for sites, and can miss the same path. These are calculated steps on ideal slabs, and no forecast of whether or where a film grows, even where the methods agree. A rule that we built on such steps called 22 of 50 published cases of selective deposition rightly (44%), where always saying “no selectivity” gets 25."], "members": [{"member": "APTES [(3-aminopropyl)triethoxysilane]", "note": "[C₇H₁₇NO₂Si]H* + Hf(NMe₂)₄ → [C₇H₁₇NO₂Si]Hf(NMe₂)₃* + HNMe₂, where the inhibitor's group is in square brackets.", "r²SCAN+rVV10": -0.24, "rev-vdW-DF2": -0.17, "optB88-vdW": -0.47, "HSE06-D3(BJ)": -0.27, "ωB97M-V": -0.21}, {"member": "AcOH [acetic acid]", "note": "[C₂H₃O₂]* + Hf(NMe₂)₄ → NMe₂* + [C₂H₃O₂]Hf(NMe₂)₃, where the inhibitor's group is in square brackets. Its top is a constrained structure, and no saddle.", "rev-vdW-DF2": -0.64, "optB88-vdW": -1.11, "HSE06-D3(BJ)": -0.78, "ωB97M-V": -1.18}, {"member": "BuPO₃H₂ [butylphosphonic acid]", "note": "[C₄H₉O₃P]H* + Hf(NMe₂)₄ → [C₄H₉O₃P]Hf(NMe₂)₃* + HNMe₂, where the inhibitor's group is in square brackets. Its top is a constrained structure, and no saddle.", "r²SCAN+rVV10": -0.57, "rev-vdW-DF2": -0.29, "optB88-vdW": -0.82, "HSE06-D3(BJ)": -0.44, "ωB97M-V": -0.77}, {"member": "HCOOH [formic acid]", "note": "Hf(NMe₂)₄ → its products* (C–N formed and Hf–N parted). It's taken to have no barrier, which DFT didn't test. Somewhere on its path other bonds changed too, or an inhibitor was pushed up."}, {"member": "Hthd [2,2,6,6-tetramethyl-3,5-heptanedione (enol)]", "note": "O–H* + Hf(NMe₂)₄ → O–Hf(NMe₂)₃* + HNMe₂. Its top is a constrained structure, and no saddle.", "r²SCAN+rVV10": 0.34, "rev-vdW-DF2": 0.53, "optB88-vdW": 0.04, "HSE06-D3(BJ)": 0.37, "ωB97M-V": 0.19}, {"member": "IMe [1,3-dimethylimidazol-2-ylidene]", "note": "O–H* + Hf(NMe₂)₄ → O–Hf(NMe₂)₃* + HNMe₂. Its top is a constrained structure, and no saddle.", "r²SCAN+rVV10": -0.86, "rev-vdW-DF2": -0.56, "optB88-vdW": -0.93, "HSE06-D3(BJ)": -0.66, "ωB97M-V": -0.93}, {"member": "IiPr [1,3-diisopropylimidazol-2-ylidene]", "note": "O–H* + Hf(NMe₂)₄ → O–Hf(NMe₂)₃* + HNMe₂. Its top is a constrained structure, and no saddle.", "r²SCAN+rVV10": -1.12, "rev-vdW-DF2": -0.96, "optB88-vdW": -1.35, "HSE06-D3(BJ)": -1.12, "ωB97M-V": -1.08}, {"member": "MeSO₃H [methanesulfonic acid]", "note": "[CH₃O₃S]* + Hf(NMe₂)₄ → NMe₂* + [CH₃O₃S]Hf(NMe₂)₃, where the inhibitor's group is in square brackets.", "r²SCAN+rVV10": -0.19, "rev-vdW-DF2": 0.14, "optB88-vdW": -0.33, "HSE06-D3(BJ)": -0.06, "ωB97M-V": -0.43}, {"member": "OctPO₃H₂ [octylphosphonic acid]", "note": "[C₈H₁₇O₃P]H* + Hf(NMe₂)₄ → [C₈H₁₇O₃P]Hf(NMe₂)₃* + HNMe₂, where the inhibitor's group is in square brackets. Its product has no bond to the surface, and may desorb. Somewhere on its path other bonds changed too, or an inhibitor was pushed up.", "r²SCAN+rVV10": 1.02, "rev-vdW-DF2": 1.47, "optB88-vdW": 0.76, "HSE06-D3(BJ)": 1.4, "ωB97M-V": 0.54}, {"member": "Si(nBu)(OH)₃ [butyltrihydroxysilane]", "note": "[C₄H₁₀O₂Si]H* + Hf(NMe₂)₄ → [C₄H₁₀O₂Si]Hf(NMe₂)₃* + HNMe₂, where the inhibitor's group is in square brackets. It's taken to have no barrier, which DFT didn't test."}, {"member": "SiMe(NMe₂)₃ [tris(dimethylamino)(methyl)silane]", "note": "O–H* + Hf(NMe₂)₄ → O–Hf(NMe₂)₃* + HNMe₂.", "r²SCAN+rVV10": -0.46, "rev-vdW-DF2": -0.24, "optB88-vdW": -0.69, "HSE06-D3(BJ)": -0.43, "ωB97M-V": -0.61}, {"member": "SiMe₂(NMe₂)₂ [bis(dimethylamino)dimethylsilane]", "note": "O–H* + Hf(NMe₂)₄ → O–Hf(NMe₂)₃* + HNMe₂.", "r²SCAN+rVV10": -0.27, "rev-vdW-DF2": -0.01, "optB88-vdW": -0.44, "HSE06-D3(BJ)": -0.12, "ωB97M-V": -0.39}, {"member": "SiMe₂(nOct)(NMe₂) [(dimethylamino)dimethyl(octyl)silane]", "note": "O–H* + Hf(NMe₂)₄ → O–Hf(NMe₂)₃* + HNMe₂.", "r²SCAN+rVV10": 1.69, "rev-vdW-DF2": 2.06, "optB88-vdW": 1.44, "HSE06-D3(BJ)": 1.99, "ωB97M-V": 1.24}, {"member": "SiMe₂Cl₂ [dichlorodimethylsilane]", "note": "O–H* + Hf(NMe₂)₄ → O–Hf(NMe₂)₃* + HNMe₂. Its top is a constrained structure, and no saddle.", "r²SCAN+rVV10": -0.55, "rev-vdW-DF2": -0.31, "optB88-vdW": -0.77, "HSE06-D3(BJ)": -0.47, "ωB97M-V": -0.68}, {"member": "SiPh(OMe)₃ [trimethoxy(phenyl)silane]", "note": "O–H* + Hf(NMe₂)₄ → O–Hf(NMe₂)₃* + HNMe₂.", "r²SCAN+rVV10": -0.32, "rev-vdW-DF2": 0.1, "optB88-vdW": -0.44, "HSE06-D3(BJ)": -0.03, "ωB97M-V": -0.47}, {"member": "nPrCOOH [butanoic acid]", "note": "O–H* + Hf(NMe₂)₄ → O–Hf(NMe₂)₃* + HNMe₂.", "r²SCAN+rVV10": 0.33, "rev-vdW-DF2": 0.65, "optB88-vdW": 0.11, "HSE06-D3(BJ)": 0.55, "ωB97M-V": 0.14}, {"member": "tBuCOOH [pivalic acid]", "note": "O–H* + Hf(NMe₂)₄ → O–Hf(NMe₂)₃* + HNMe₂.", "r²SCAN+rVV10": -0.37, "rev-vdW-DF2": -0.05, "optB88-vdW": -0.66, "HSE06-D3(BJ)": -0.23, "ωB97M-V": -0.65}, {"member": "triazole [1,2,4-triazole]", "note": "O–H* + Hf(NMe₂)₄ → O–Hf(NMe₂)₃* + HNMe₂, where the product has changes beyond this equation (1 C–N bond formed with an inhibitor's C). Somewhere on its path other bonds changed too, or an inhibitor was pushed up.", "r²SCAN+rVV10": -0.13, "rev-vdW-DF2": 0.16, "optB88-vdW": -0.2, "HSE06-D3(BJ)": 0.04, "ωB97M-V": -0.36}]}, {"quantity": "the whole precursor's adsorption energy on the layer with one molecule missing, in eV", "methods_and_checks": ["Plane-wave PAW DFT on slabs in the DFT code. Learned potentials proposed the structures, r²SCAN+rVV10 converged them, and any other method is a single point on those. Energies have no zero-point terms. Each member has the fastest of its searched reactions, by transition-state theory at 250 °C and 10 Pa, so the sort can change along the series. A product can fall back until its by-product leaves, or until a further step uses it up, which is assumed to take a second. An H atom that splits off an arriving molecule on a metal is assumed not to return. The layer is one packing in a small periodic cell, on an ideal slab, and a missing molecule repeats in every cell. A real layer has a range of gaps, and boundaries and dirt, and can spread aside to make room. A co-reactant can also change it, as by hydrolysing a silane's remaining ligands. So these numbers don't say whether a real film grows. No barrier in a layer has been checked against a measurement. Forty cases on layers were searched again, from another seed and with twice the effort. In r²SCAN+rVV10, 76 bound states moved by 0.06 eV on average (5% of the binding), and three were lower by 0.2 to 0.9 eV. 126 reactions' tops moved by 0.15 eV (13% of their mean distance from the gas's level): 12 were lower by 0.2 to 1.3 eV, and 14 higher by 0.2 to 1.0. So the fastest rate at 250 °C moved over a hundredfold on 17 of 75 faces. Both searches share their potentials and their rules for sites, and can miss the same path. These are calculated steps on ideal slabs, and no forecast of whether or where a film grows, even where the methods agree. A rule that we built on such steps called 22 of 50 published cases of selective deposition rightly (44%), where always saying “no selectivity” gets 25."], "members": [{"member": "APTES [(3-aminopropyl)triethoxysilane]", "note": "No sound bound state of the whole precursor was found, but a pose reacted as DFT relaxed it."}, {"member": "AcOH [acetic acid]", "r²SCAN+rVV10": -1.01, "rev-vdW-DF2": -0.78, "optB88-vdW": -1.18, "HSE06-D3(BJ)": -0.89, "ωB97M-V": -1.08}, {"member": "BuPO₃H₂ [butylphosphonic acid]", "r²SCAN+rVV10": -1.38, "rev-vdW-DF2": -1.25, "optB88-vdW": -1.76, "HSE06-D3(BJ)": -1.38, "ωB97M-V": -1.54}, {"member": "HCOOH [formic acid]", "r²SCAN+rVV10": -1.11, "rev-vdW-DF2": -0.84, "optB88-vdW": -1.23, "HSE06-D3(BJ)": -0.98, "ωB97M-V": -1.18}, {"member": "Hthd [2,2,6,6-tetramethyl-3,5-heptanedione (enol)]", "r²SCAN+rVV10": -1.19, "rev-vdW-DF2": -0.96, "optB88-vdW": -1.43, "HSE06-D3(BJ)": -1.16, "ωB97M-V": -1.31}, {"member": "MeSO₃H [methanesulfonic acid]", "r²SCAN+rVV10": -0.84, "rev-vdW-DF2": -0.66, "optB88-vdW": -1.02, "HSE06-D3(BJ)": -0.83, "ωB97M-V": -0.93}, {"member": "OctPO₃H₂ [octylphosphonic acid]", "r²SCAN+rVV10": -0.85, "rev-vdW-DF2": -0.72, "optB88-vdW": -1.11, "HSE06-D3(BJ)": -0.82}, {"member": "Si(nBu)(OH)₃ [butyltrihydroxysilane]", "note": "The full layer's own pose binds less well without the missing molecule.", "r²SCAN+rVV10": -1.12, "rev-vdW-DF2": -0.93, "optB88-vdW": -1.26, "HSE06-D3(BJ)": -1.03, "ωB97M-V": -1.26}, {"member": "SiMe(NMe₂)₃ [tris(dimethylamino)(methyl)silane]", "r²SCAN+rVV10": -1.25, "rev-vdW-DF2": -1.13, "optB88-vdW": -1.58, "HSE06-D3(BJ)": -1.33, "ωB97M-V": -1.26}, {"member": "SiMe₂(NMe₂)₂ [bis(dimethylamino)dimethylsilane]", "r²SCAN+rVV10": -0.76, "rev-vdW-DF2": -0.68, "optB88-vdW": -1.13, "HSE06-D3(BJ)": -0.91, "ωB97M-V": -0.88}, {"member": "SiMe₂(nOct)(NMe₂) [(dimethylamino)dimethyl(octyl)silane]", "note": "The full layer's own pose binds less well without the missing molecule.", "r²SCAN+rVV10": -0.87, "rev-vdW-DF2": -0.76, "optB88-vdW": -1.16, "HSE06-D3(BJ)": -0.85, "ωB97M-V": -0.99}, {"member": "SiMe₂Cl₂ [dichlorodimethylsilane]", "r²SCAN+rVV10": -0.81, "rev-vdW-DF2": -0.71, "optB88-vdW": -1.09, "HSE06-D3(BJ)": -0.91, "ωB97M-V": -0.91}, {"member": "SiPh(OMe)₃ [trimethoxy(phenyl)silane]", "r²SCAN+rVV10": -1.01, "rev-vdW-DF2": -0.92, "optB88-vdW": -1.36, "HSE06-D3(BJ)": -1.14, "ωB97M-V": -1.12}, {"member": "nPrCOOH [butanoic acid]", "r²SCAN+rVV10": -1.03, "rev-vdW-DF2": -0.82, "optB88-vdW": -1.28, "HSE06-D3(BJ)": -0.91, "ωB97M-V": -1.09}, {"member": "tBuCOOH [pivalic acid]", "r²SCAN+rVV10": -0.95, "rev-vdW-DF2": -0.85, "optB88-vdW": -1.32, "HSE06-D3(BJ)": -1.01, "ωB97M-V": -1.08}, {"member": "triazole [1,2,4-triazole]", "r²SCAN+rVV10": -1.2, "rev-vdW-DF2": -0.96, "optB88-vdW": -1.33, "HSE06-D3(BJ)": -1.06, "ωB97M-V": -1.3}]}, {"quantity": "the energy of the fastest reaction's top on the layer with one molecule missing, from the reactants, in eV", "methods_and_checks": ["Plane-wave PAW DFT on slabs in the DFT code. Learned potentials proposed the structures, r²SCAN+rVV10 converged them, and any other method is a single point on those. Energies have no zero-point terms. Each member has the fastest of its searched reactions, by transition-state theory at 250 °C and 10 Pa, so the sort can change along the series. A product can fall back until its by-product leaves, or until a further step uses it up, which is assumed to take a second. An H atom that splits off an arriving molecule on a metal is assumed not to return. The layer is one packing in a small periodic cell, on an ideal slab, and a missing molecule repeats in every cell. A real layer has a range of gaps, and boundaries and dirt, and can spread aside to make room. A co-reactant can also change it, as by hydrolysing a silane's remaining ligands. So these numbers don't say whether a real film grows. No barrier in a layer has been checked against a measurement. Forty cases on layers were searched again, from another seed and with twice the effort. In r²SCAN+rVV10, 76 bound states moved by 0.06 eV on average (5% of the binding), and three were lower by 0.2 to 0.9 eV. 126 reactions' tops moved by 0.15 eV (13% of their mean distance from the gas's level): 12 were lower by 0.2 to 1.3 eV, and 14 higher by 0.2 to 1.0. So the fastest rate at 250 °C moved over a hundredfold on 17 of 75 faces. Both searches share their potentials and their rules for sites, and can miss the same path. These are calculated steps on ideal slabs, and no forecast of whether or where a film grows, even where the methods agree. A rule that we built on such steps called 22 of 50 published cases of selective deposition rightly (44%), where always saying “no selectivity” gets 25."], "members": [{"member": "APTES [(3-aminopropyl)triethoxysilane]", "note": "O–H* + Hf(NMe₂)₄ → O–Hf(NMe₂)₃* + HNMe₂. Its top is a constrained structure, and no saddle.", "r²SCAN+rVV10": -1.18, "optB88-vdW": -1.42, "HSE06-D3(BJ)": -1.16, "ωB97M-V": -1.17}, {"member": "AcOH [acetic acid]", "note": "O–H* + Hf(NMe₂)₄ → O–Hf(NMe₂)₃* + HNMe₂. Its top is a constrained structure, and no saddle.", "r²SCAN+rVV10": -0.89, "rev-vdW-DF2": -0.72, "optB88-vdW": -1.16, "HSE06-D3(BJ)": -0.81, "ωB97M-V": -0.86}, {"member": "BuPO₃H₂ [butylphosphonic acid]", "note": "[C₄H₉O₃P]H* + Hf(NMe₂)₄ → [C₄H₉O₃P]Hf(NMe₂)₃* + HNMe₂, where the inhibitor's group is in square brackets. It's taken to have no barrier, which DFT didn't test."}, {"member": "HCOOH [formic acid]", "note": "O–H* + Hf(NMe₂)₄ → O–Hf(NMe₂)₃* + HNMe₂. Its top is a constrained structure, and no saddle.", "r²SCAN+rVV10": -1.05, "rev-vdW-DF2": -0.79, "optB88-vdW": -1.2, "HSE06-D3(BJ)": -0.83, "ωB97M-V": -1.02}, {"member": "Hthd [2,2,6,6-tetramethyl-3,5-heptanedione (enol)]", "note": "O–H* + Hf(NMe₂)₄ → O–Hf(NMe₂)₃* + HNMe₂, where the product has changes beyond this equation (with all the products on the surface, 1 more N–H bond formed with the surface's H). Its top is a constrained structure, and no saddle. Somewhere on its path other bonds changed too, or an inhibitor was pushed up.", "r²SCAN+rVV10": -1.04, "rev-vdW-DF2": -0.84, "optB88-vdW": -1.32, "ωB97M-V": -1.06}, {"member": "MeSO₃H [methanesulfonic acid]", "note": "O–H* + Hf(NMe₂)₄ → O–Hf(NMe₂)₃* + HNMe₂.", "r²SCAN+rVV10": -0.83, "rev-vdW-DF2": -0.6, "optB88-vdW": -1.13, "HSE06-D3(BJ)": -0.76, "ωB97M-V": -0.98}, {"member": "OctPO₃H₂ [octylphosphonic acid]", "note": "[C₈H₁₇O₃P]H* + Hf(NMe₂)₄ → [C₈H₁₇O₃P]Hf(NMe₂)₃* + HNMe₂, where the inhibitor's group is in square brackets. Somewhere on its path other bonds changed too, or an inhibitor was pushed up.", "r²SCAN+rVV10": -0.49, "rev-vdW-DF2": -0.28, "optB88-vdW": -0.75, "HSE06-D3(BJ)": -0.36, "ωB97M-V": -0.66}, {"member": "Si(nBu)(OH)₃ [butyltrihydroxysilane]", "note": "O–H* + Hf(NMe₂)₄ → O–Hf(NMe₂)₃* + HNMe₂. Its top is a constrained structure, and no saddle.", "r²SCAN+rVV10": -1.63, "rev-vdW-DF2": -1.35, "optB88-vdW": -1.8, "HSE06-D3(BJ)": -1.47, "ωB97M-V": -1.61}, {"member": "SiMe(NMe₂)₃ [tris(dimethylamino)(methyl)silane]", "note": "O–H* + Hf(NMe₂)₄ → O–Hf(NMe₂)₃* + HNMe₂, where the product has changes beyond this equation (1 more N–H bond formed with the surface's H). It's taken to have no barrier, which DFT didn't test. Somewhere on its path other bonds changed too, or an inhibitor was pushed up."}, {"member": "SiMe₂(NMe₂)₂ [bis(dimethylamino)dimethylsilane]", "note": "O–H* + Hf(NMe₂)₄ → O–Hf(NMe₂)₃* + HNMe₂. Its top is a constrained structure, and no saddle.", "r²SCAN+rVV10": -0.63, "rev-vdW-DF2": -0.44, "optB88-vdW": -0.9, "HSE06-D3(BJ)": -0.67, "ωB97M-V": -0.73}, {"member": "SiMe₂(nOct)(NMe₂) [(dimethylamino)dimethyl(octyl)silane]", "note": "O–H* + Hf(NMe₂)₄ → O–Hf(NMe₂)₃* + HNMe₂.", "r²SCAN+rVV10": -0.22, "rev-vdW-DF2": 0.02, "optB88-vdW": -0.49, "HSE06-D3(BJ)": -0.09, "ωB97M-V": -0.38}, {"member": "SiMe₂Cl₂ [dichlorodimethylsilane]", "note": "O–H* + Hf(NMe₂)₄ → O–Hf(NMe₂)₃* + HNMe₂. Its top is a constrained structure, and no saddle.", "r²SCAN+rVV10": -0.75, "rev-vdW-DF2": -0.51, "optB88-vdW": -0.99, "HSE06-D3(BJ)": -0.67, "ωB97M-V": -0.82}, {"member": "SiPh(OMe)₃ [trimethoxy(phenyl)silane]", "note": "O–H* + Hf(NMe₂)₄ → O–Hf(NMe₂)₃* + HNMe₂.", "r²SCAN+rVV10": -0.85, "rev-vdW-DF2": -0.65, "optB88-vdW": -1.17, "HSE06-D3(BJ)": -0.83, "ωB97M-V": -0.99}, {"member": "nPrCOOH [butanoic acid]", "note": "Hf(NMe₂)₄ → its products* (H–N formed). It's taken to have no barrier, which DFT didn't test. Somewhere on its path other bonds changed too, or an inhibitor was pushed up."}, {"member": "tBuCOOH [pivalic acid]", "note": "O–H* + Hf(NMe₂)₄ → O–Hf(NMe₂)₃* + HNMe₂. Its top is a constrained structure, and no saddle.", "r²SCAN+rVV10": -0.67, "rev-vdW-DF2": -0.42, "optB88-vdW": -0.94, "HSE06-D3(BJ)": -0.59, "ωB97M-V": -0.84}, {"member": "triazole [1,2,4-triazole]", "note": "O–H* + Hf(NMe₂)₄ → O–Hf(NMe₂)₃* + HNMe₂. Its top is a constrained structure, and no saddle.", "r²SCAN+rVV10": -1.42, "rev-vdW-DF2": -1.25, "optB88-vdW": -1.69, "HSE06-D3(BJ)": -1.34, "ωB97M-V": -1.56}]}]}